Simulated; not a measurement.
{"series": "Pairs of an interstitial F with a defect on a site of Si in silicon, at the charge +2", "what_changes": "the partner", "about": "These values are gathered from the members' own records, and the series may have further members that aren't given here. A pair of members is compared in the methods that have both. The methods disagree on it if two put it in opposite orders, each by more than any stated margin, and it's otherwise too close to tell if one is within that margin. Signs are counted likewise. A percentage is null where the mean size is within the margin. Agreement between methods doesn't show that they're right.", "quantities": [{"quantity": "the relaxation volume with the Fermi level tied to the conduction band's edge, in Å³", "methods_and_checks": ["Plane-wave PAW DFT, from supercells' stresses, with each method on its own lattice. Against measurements, and as a share of their mean size, HSE06 missed the volumes of 12 dopants in Si, Ge, GaAs and diamond by 20% on average, the pressure shifts of 16 levels in Si, Ge, GaAs and InP by 19%, and the traceless dipoles of 6 defects in Si and diamond by 26%, with every clear sign right. Most of those levels' shifts are largely the band's own. No other host was checked, and so no oxide or nitride."], "members": [{"member": "As on a site of Si", "note": "In the search this pair lay above its separated parts at every Fermi level, so it isn't bound, and would last only while they can't move.", "HSE06": 10.3, "DD-r²SCAN": 10.2, "r²SCAN": 10.2}, {"member": "Bi on a site of Si", "note": "In the search this pair lay above its separated parts at every Fermi level, so it isn't bound, and would last only while they can't move.", "HSE06": 23.4, "DD-r²SCAN": 23.6, "r²SCAN": 23.9}, {"member": "Sb on a site of Si", "note": "In the search this pair lay above its separated parts at every Fermi level, so it isn't bound, and would last only while they can't move.", "HSE06": 19.9, "DD-r²SCAN": 20.0, "r²SCAN": 20.2}], "agreement": {"margin": 0.7, "all methods": {"on_each_member's_sign": {"agree": 3, "disagree": 0}, "on_each_pair's_order": {"agree": 3, "disagree": 0}}, "DD-r²SCAN against HSE06": {"on_each_member's_sign": {"agree": 3, "disagree": 0}, "on_each_pair's_order": {"agree": 3, "disagree": 0}, "mean_difference": 0.0667, "mean_absolute_difference_as_percent_of_the_mean_size": 0.7, "mean_absolute_difference_in_changes_between_members_as_percent_of_their_mean_size": 2.3}, "r²SCAN against HSE06": {"on_each_member's_sign": {"agree": 3, "disagree": 0}, "on_each_pair's_order": {"agree": 3, "disagree": 0}, "mean_difference": 0.233, "mean_absolute_difference_as_percent_of_the_mean_size": 1.7, "mean_absolute_difference_in_changes_between_members_as_percent_of_their_mean_size": 4.6}}}]}